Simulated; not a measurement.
{"material": "Fm-3m ZrO₂(111) on P6₃/mmc GaS(0001)", "family": "junctions of semiconductors and insulators", "design": {"substrate": "GaS", "film": "ZrO2 Fm-3m", "fit": 1}, "method": "One abrupt interface between two stoichiometric slabs in vacuum, at 0 K, with the film strained to the substrate. Each crystal was relaxed beforehand in r²SCAN+rVV10 in VASP. The learned potential PET-MAD ranked its faces and endings, and with D3 chose the arrangement, and but for a ferromagnet set the film's thinning and inner displacements and each slab's far face, which DFT holds as they are. r²SCAN+rVV10 in our DFT code (PAW, 480 eV, dipole correction) relaxed up to 6 Å on each side of the interface, and the same atoms of each slab alone, for up to three pairs of endings. The values are those of the pair with the highest work of separation less what its two cuts cost in the potential. Band edges are those of the unstrained bulk crystals in HSE06, plus any spin–orbit shift from r²SCAN in VASP, lined up by the atoms' potentials in each slab's middle, and followed to the interface along any field there.", "check_against_measurements": {"summary": "The valence offsets were compared with published measurements on 103 pairs, whatever face was measured, and the conduction offsets on 40, many of them derived from measured gaps. They were 0.91 and 0.93 eV off (root mean square). Half of the valence offsets were within 0.38 eV, but 19 missed by over 1 eV, and the worst by 3.9 eV. Sorted afterwards, those with a face that is said to be made neutral by a partly filled plane, or with a warning of a field, did no better than predicting no change, and those with a gap of over 6 eV were about 1.2 eV off. The work and the dipole are unchecked. About a fifth of the library was added after this comparison: most of its magnets, ordered alloys and semimetals, every crystal of over 24 atoms, and those with Pr, Nd or a noble gas.", "properties": {"valence offset": {"bar": "missed, with a mean error in a change of 0.92 eV, against a bar of 0.35 and 1.76 for predicting no change", "least_change_taken_as_resolved": "0.95 eV"}, "conduction offset": {"bar": "missed, with a mean error in a change of 0.70 eV, against a bar of 0.35 and 1.42 for predicting no change", "least_change_taken_as_resolved": "0.95 eV"}}}, "known_limit": "Our DFT code often warns that a k-mesh, which is shifted off Γ, lacks the crystal's symmetry. For 107 bulk crystals with that warning, the HSE06 gaps were within 0.1 eV of VASP's. Its effect on the slabs is untested.", "warnings": ["Nothing tests whether the two crystals would react, or whether this interface could be grown. Other faces, endings or oxygen contents can give very different values."], "substrate": {"formula": "GaS", "space_group": "P6_3/mmc", "lattice_lengths_A": [3.578, 3.578, 15.471], "face": "(0001)", "cells_in_the_ending": 1, "outer_planes_before_relaxing": "S, Ga at 1.1 Å", "hse06_gap_eV": 2.28, "spin_orbit_coupling_included": true, "bare_ionisation_energy_eV": 6.06, "bare_electron_affinity_eV": 3.78}, "film": {"formula": "ZrO2", "space_group": "Fm-3m", "lattice_lengths_A": [5.081, 5.081, 5.081], "face": "(111)", "cells_in_the_ending": 1, "outer_planes_before_relaxing": "O, Zr at 0.7 Å, O at 1.5 Å, O at 2.9 Å", "hse06_gap_eV": 5.0, "spin_orbit_coupling_included": true, "bare_ionisation_energy_eV": 7.91, "bare_electron_affinity_eV": 2.91}, "fit": "1 cell of ZrO₂(111) on 1 of GaS(0001), with [1-10] along [11-20], in 11.1 Å² and 33 atoms; the film is strained by −0.4% and −0.4% in the plane and +0.6% along its normal", "values": {"valence_offset_eV": -1.14, "conduction_offset_eV": 1.58, "work_of_separation_J_per_m2": 0.46, "shortest_distance_across_A": 3.2, "interface_dipole_eV": 0.7, "alignment": "straddling (type I), with the lower conduction edge in GaS and the higher valence edge in GaS"}, "standard_errors": {}, "definitions": {"valence_offset_eV": "The film's valence edge less the substrate's.", "conduction_offset_eV": "The film's conduction edge less the substrate's.", "work_of_separation_J_per_m2": "The energy to part the interface into two relaxed slabs, with the film still strained.", "shortest_distance_across_A": "The shortest distance between an atom of the substrate and one of the film.", "interface_dipole_eV": "How far joining raises the film's levels against the substrate's, from where a common vacuum level puts them."}, "search": ["the learned potential PET-MAD, with D3's dispersion, relaxed 32 placings, and has a work of separation of 0.52 J/m² for this one", "GaS ends, before relaxing and in one cell of its face, in S, Ga at 1.1 Å", "ZrO₂ ends, before relaxing and in one cell of its face, in O, Zr at 0.7 Å, O at 1.5 Å, O at 2.9 Å"], "other_endings": [], "bonding": "shortest distance across 3.20 Å (O–S, the film's atom first); contacts within 1.17 times their covalent radii and 0.7 Å of both atoms' shortest: Zr–S 9.0 per nm² at 3.22 Å", "structure": {"cell_A": [[3.578, 0.0, 0.0], [-1.789, 3.099, 0.0], [0.0, 0.0, 56.0]], "symbols": "S Ga Ga S S Ga Ga S S Ga Ga S O Zr O O Zr O O Zr O O Zr O O Zr O O Zr O O Zr O", "substrate_atoms": 12, "positions_from_the_learned_potential_A": [[0.0, 2.07, 7.16], [1.79, 1.04, 8.24], [1.79, 1.03, 10.68], [0.0, 2.07, 11.76], [1.79, 1.03, 14.91], [0.0, 2.07, 15.98], [0.0, 2.07, 18.42], [1.79, 1.03, 19.49], [0.0, 2.07, 22.65], [1.79, 1.03, 23.72], [1.79, 1.03, 26.16], [0.0, 2.06, 27.21], [1.79, 1.03, 48.84], [-0.0, 2.05, 48.04], [1.79, 3.09, 47.29], [0.0, 2.06, 45.88], [1.79, 3.09, 45.13], [1.79, 1.03, 44.4], [1.79, 3.09, 42.93], [1.79, 1.03, 42.19], [0.0, 2.06, 41.45], [1.79, 1.03, 39.98], [0.0, 2.06, 39.24], [1.79, 3.09, 38.5], [0.0, 2.06, 37.03], [1.79, 3.09, 36.29], [1.79, 1.03, 35.55], [1.79, 3.09, 34.08], [1.79, 1.03, 33.35], [0.01, 2.06, 32.59], [1.79, 1.02, 31.18], [0.01, 2.06, 30.44], [1.79, 3.09, 29.66]], "relaxed_positions_A": [[0.0, 2.07, 7.16], [1.79, 1.04, 8.24], [1.79, 1.03, 10.68], [0.0, 2.07, 11.76], [1.79, 1.03, 14.91], [0.0, 2.07, 15.98], [0.0, 2.07, 18.42], [1.79, 1.03, 19.49], [0.0, 2.07, 22.65], [1.79, 1.03, 23.72], [1.79, 1.03, 26.16], [0.0, 2.06, 27.22], [1.8, 1.03, 48.85], [0.0, 2.05, 48.05], [1.79, 3.09, 47.3], [0.0, 2.06, 45.89], [1.79, 3.09, 45.14], [1.79, 1.02, 44.4], [1.79, 3.09, 42.93], [1.79, 1.03, 42.19], [0.0, 2.06, 41.45], [1.79, 1.03, 39.98], [0.0, 2.06, 39.24], [1.79, 3.09, 38.5], [0.0, 2.06, 37.03], [1.79, 3.09, 36.29], [1.79, 1.03, 35.55], [1.79, 3.09, 34.08], [1.79, 1.03, 33.34], [0.0, 2.06, 32.59], [1.79, 1.03, 31.18], [0.0, 2.06, 30.44], [1.79, 3.09, 29.66]], "largest_force_eV_per_A": 0.075}, "run_times": ["structure search with the learned potential PET-MAD and D3 (33 atoms): 123 s on 16 vCPUs (AMD EPYC).", "r²SCAN+rVV10 potentials and edges of a bulk crystal in our DFT code, 2 runs (3 to 8 atoms): 3 to 5 s each on 16 vCPUs (AMD EPYC).", "HSE06 band edges of a bulk crystal in our DFT code, 2 runs (3 to 8 atoms): 5 to 7 s each on 16 vCPUs (AMD EPYC, Intel Xeon).", "r²SCAN+rVV10 relaxation of a slab in our DFT code, 3 runs (12 to 33 atoms): 11 to 45 s each on 16 vCPUs (AMD EPYC).", "r²SCAN+rVV10 single point of a slab in our DFT code, 3 runs (12 to 33 atoms): 8 to 41 s each on 16 vCPUs (AMD EPYC)."]}